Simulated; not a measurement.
{"formula": "Gd4Zr3O12", "space_group": "P1", "property": "surface energy and band edges", "of": {"face": "(-3 2 1)", "terminations": ["Gd4Zr3O10, with O at 0.31 Å beneath it as cut", "O, with O at 0.09 Å and Gd4Zr3O10 at 0.40 Å beneath it as cut"]}, "method": {"name": "r²SCAN on a slab", "program": "dft"}, "notes": ["The cut breaks 10.2 Gd–O (2.24 to 2.68 Å) and 7.3 Zr–O (2.07 to 2.38 Å) bonds per nm², for the two new faces together.", "The slab's two sides differ, so its energy and stress are their means, and any pair of numbers is in the order of the terminations.", "The slab is bare and stoichiometric. A learned potential (PET-OMat, with Tb for Gd) chose its cut.", "The remaining notes are on the crystal's structure and ground state.", "The gap in r²SCAN is typically 20 to 30% too narrow, by our tests.", "r²SCAN can choose the wrong magnetic order, or give one to a crystal that really has none."], "caution": "Some of these results are doubtful; see the notes after them.", "values": {"mean_surface_energy_J_per_m2": null, "ionisation_energy_eV": null, "electron_affinity_eV": null}, "structure": {"cell": {"a": 6.436, "b": 6.451, "c": 6.45, "alpha": 98.64, "beta": 99.85, "gamma": 99.16}, "sites": [["Gd", "1a", 0, 0, 0], ["Gd", "1a", 0.0926, 0.558, 0.254], ["Gd", "1a", 0.5329, 0.3015, 0.1723], ["Gd", "1a", 0.6974, 0.8347, 0.4734], ["Zr", "1a", 0.2514, 0.0898, 0.5564], ["Zr", "1a", 0.3866, 0.6921, 0.8578], ["Zr", "1a", 0.7775, 0.3944, 0.7242], ["O", "1a", 0.0728, 0.6033, 0.895], ["O", "1a", 0.2147, 0.2568, 0.302], ["O", "1a", 0.322, 0.7774, 0.5518], ["O", "1a", 0.3385, 0.0048, 0.9349], ["O", "1a", 0.4441, 0.3763, 0.7714], ["O", "1a", 0.4631, 0.6404, 0.1716], ["O", "1a", 0.5698, 0.1387, 0.4783], ["O", "1a", 0.7074, 0.7452, 0.8079], ["O", "1a", 0.8141, 0.5067, 0.4468], ["O", "1a", 0.8194, 0.2851, 0.0212], ["O", "1a", 0.9794, 0.1396, 0.6794], ["O", "1a", 0.988, 0.8807, 0.3076]], "relaxed_in": "r²SCAN", "starting_structure": "a guess, made by putting other elements into another crystal's structure, and relaxing or resizing it with learned potentials", "slab": {"atoms": 171, "thickness_A": 16.7, "surface_cell": {"a": 9.2, "b": 15.26, "gamma": 78.6}}}, "ground_state": {"method": "r²SCAN", "program": "dft", "energy_above_hull_meV_per_atom": 10, "magnetic_order": "ferrimagnetic"}, "notes_on_the_results": {"notes": ["As cut, the slab has an electric field inside, from a polar cut or from charge that passes between its sides, and it wasn't relaxed. Another termination of this face needn't have one. Such a field tilts a slab's levels, and makes its energy depend on its thickness. So its figures are unreliable, and none is given as a value.", "The remaining notes are on the crystal's structure and ground state.", "The crystal lies 10 meV per atom above another structure of this formula, one built by analogy with a form of Y₄Zr₃O₁₂, in space group P-1.", "Its opposed Gd moments are equal, as in an antiferromagnet, and it counts as ferrimagnetic only because no symmetry relates their sites."], "on_the_method": {"known_error": "None applies, since it gives no value."}}, "run_times": {"this_property": ["The learned potential PET-OMat, first guess at the structure, which DFT may not use (19 atoms): 15 s on 4 vCPUs (Intel Xeon).", "The learned potential PET-OMat, screening and relaxations of candidate slabs, 9 runs: from 8 s (at most 96 atoms) to 5.0 min (at most 96 atoms, 16 faces) on 16 vCPUs, summing to 13 min.", "r²SCAN single point, 15 runs (spin-polarised): from 24 s (19 atoms, 78 k-points) to 23 min (171 atoms, 6 k-points, cell with vacuum) on 16 vCPUs, summing to 82 min.", "r²SCAN single point, 2 runs (171 atoms, 24 k-points, spin-polarised, cell with vacuum): 28 to 37 min each on 32 vCPUs (Intel Xeon).", "r²SCAN relaxation in a fixed cell, 2 runs (4 k-points, spin-polarised, cell with vacuum, 6 steps): 6.5 min (114 atoms) and 10 min (171 atoms) on 16 vCPUs (Intel Xeon).", "r²SCAN single point with band energies, 2 runs (spin-polarised): 17 s (19 atoms, 36 k-points, bands at 1 k-point) and 12 min (171 atoms, 6 k-points, bands at 14 k-points, cell with vacuum) on 16 vCPUs.", "r²SCAN single point with band energies (19 atoms, 3×3×3 k-mesh, bands at 1 k-point, spin-polarised): 47 s on 4 vCPUs (Intel Xeon).", "HSE06 single point with band energies (19 atoms, 3×3×3 k-mesh, bands at 4 k-points, spin-polarised): 81 s on 16 vCPUs (AMD EPYC).", "HSE06 single point (114 atoms, 2 k-points, spin-polarised, cell with vacuum): 5.1 min on 16 vCPUs (AMD EPYC).", "Together these used 70 vCPU-hours.", "These runs were for 5 cuts of its faces together."]}}